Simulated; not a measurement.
{"material": "P-4m2 AlInAs₂(100) [zincblende (110)] on P4₂/mnm GeO₂(110)", "family": "junctions of semiconductors and insulators", "design": {"substrate": "GeO2", "film": "AlInAs2", "fit": 1}, "method": "One abrupt interface between two stoichiometric slabs in vacuum, at 0 K, with the film strained to the substrate. Indices are on the axes of each space group's standard setting. Each crystal was relaxed beforehand in r²SCAN+rVV10 in VASP. The learned potential PET-MAD ranked its faces and endings, and with D3 chose the arrangement, and but for magnetic metals and some other magnets set the film's thinning and inner displacements and each slab's far face, which DFT holds as they are. r²SCAN+rVV10 in our DFT code (PAW, 480 eV, dipole correction) relaxed up to 6 Å on each side of the interface, and the same atoms of each slab alone, for up to three pairs of endings. The values are those of the pair with the highest work of separation less the cost of its two cuts, which is the potential's less what the bare slabs gain in DFT. Band edges are those of the unstrained bulk crystals in HSE06, plus any spin–orbit shift from r²SCAN in VASP, lined up by the atoms' potentials in each slab's middle, and followed to the interface along any field there.", "check_against_measurements": {"summary": "The valence offsets were compared with published measurements on 103 pairs, whatever face was measured, and the conduction offsets on 40, many of them derived from measured gaps. They were 0.91 and 0.93 eV off (root mean square). Half of the valence offsets were within 0.38 eV, but 19 missed by over 1 eV, and the worst by 3.9 eV. Sorted afterwards, those with a face that is said to be made neutral by a partly filled plane, or with a warning of a field, did no better than predicting no change, and those with a gap of over 6 eV were about 1.2 eV off. The work and the dipole are unchecked. About a fifth of the library was added after this comparison: most of its magnets, ordered alloys and semimetals, every crystal of over 24 atoms, and those with Pr, Nd or a noble gas.", "properties": {"valence offset": {"bar": "missed, with a mean error in a change of 0.92 eV, against a bar of 0.35 and 1.76 for predicting no change", "least_change_taken_as_resolved": "0.95 eV"}, "conduction offset": {"bar": "missed, with a mean error in a change of 0.70 eV, against a bar of 0.35 and 1.42 for predicting no change", "least_change_taken_as_resolved": "0.95 eV"}}}, "warnings": ["Under this face, AlInAs₂'s ordered cell has planes with unlike shares of In and Al, where a random alloy's are alike. So its bare levels and the values belong to this ordering and ending, and needn't be the alloy's.", "AlInAs₂ is a small ordered cell, which stands for a crystal whose mixed atoms are usually disordered. Its gap and band edges may differ from a random one's by a few tenths of an eV.", "Nothing tests how far the two crystals would react in time, or whether this interface could be grown. Other faces, endings or oxygen contents can give very different values."], "caution": "Some of these results are doubtful; see the notes after them.", "substrate": {"formula": "GeO2", "space_group": "P4_2/mnm", "lattice_lengths_A": [4.4, 4.4, 2.875], "face": "(110)", "cells_in_the_ending": 1, "outer_planes_before_relaxing": "O, Ge₂O₂ at 1.2 Å, O at 2.4 Å", "on_the_relaxed_bare_face": "each element's outermost atom lies at a depth of 0.0 Å for O and 1.1 Å for Ge", "hse06_gap_eV": 3.75, "r2scan_rvv10_gap_without_spin_orbit_coupling_eV": 2.51, "spin_orbit_coupling_included": true, "bare_ionisation_energy_eV": 9.35, "bare_electron_affinity_eV": 5.6}, "film": {"formula": "AlInAs2", "space_group": "P-4m2", "lattice_lengths_A": [4.14, 4.14, 5.898], "face": "(100)", "cells_in_the_ending": 1, "outer_planes_before_relaxing": "AlAs, InAs at 2.1 Å", "on_the_relaxed_bare_face": "each element's outermost atom lies at a depth of 0.0 Å for As, 0.8 Å for Al and 2.3 Å for In", "note": "The lattice lengths are the unstrained crystal's, and the bare levels the strained film's.", "hse06_gap_eV": 1.4, "r2scan_rvv10_gap_without_spin_orbit_coupling_eV": 1.22, "spin_orbit_coupling_included": true, "bare_ionisation_energy_eV": 5.4, "bare_electron_affinity_eV": 4.01}, "fit": "3 cells of AlInAs₂(100) on 4 of GeO₂(110), with [001] along [001], in 71.6 Å² and 216 atoms; the film is strained by +0.2% and −2.5% in the plane and +1.1% along its normal", "values": {"valence_offset_eV": 2.42, "conduction_offset_eV": 0.07, "work_of_separation_J_per_m2": 0.75, "shortest_distance_across_A": 1.83, "interface_dipole_eV": -1.53, "alignment": "between types I and II, as the two conduction edges are nearly level"}, "standard_errors": {}, "definitions": {"valence_offset_eV": "The film's valence edge less the substrate's.", "conduction_offset_eV": "The film's conduction edge less the substrate's.", "work_of_separation_J_per_m2": "The energy to part the interface into two relaxed slabs, with the film still strained.", "shortest_distance_across_A": "The shortest distance between an atom of the substrate and one of the film.", "interface_dipole_eV": "How far joining raises the film's levels against the substrate's, from where a common vacuum level puts them."}, "search": ["the learned potential PET-MAD, with D3's dispersion, relaxed 32 placings of 2 pairs of endings, and has a work of separation of 0.82 J/m² for this one", "GeO₂ ends, before relaxing and in one cell of its face, in O, Ge₂O₂ at 1.2 Å, O at 2.4 Å", "AlInAs₂ ends, before relaxing and in one cell of its face, in AlAs, InAs at 2.1 Å", "AlInAs₂'s indices are on its ordered cell's axes, and its (100) is the (110) face of its parent zincblende"], "other_endings": ["in the same DFT with AlInAs₂ ending in InAs, AlAs at 2.1 Å, which ranks 0.20 J/m² behind: valence offset +2.78 eV, conduction offset +0.43 eV, dipole −1.29 eV and work of separation 0.55 J/m², with a bare ionisation energy of 5.28 eV for AlInAs₂ and In–O nearest across (its joined cell's furthest atom, of As, moved 0.80 Å)"], "bonding": "shortest distance across 1.83 Å (Al–O, the film's atom first); contacts within 1.17 times their covalent radii and 0.7 Å of both atoms' shortest: Al–O 2.8 per nm² at 1.83 Å, Al–Ge 1.4 per nm² at 2.54 Å, As–Ge 1.4 per nm² at 2.60 Å", "structure": {"cell_A": [[5.751, 0.0, 0.0], [0.0, 12.444, 0.0], [0.0, 0.0, 56.0]], "symbols": "O Ge Ge O O O O Ge Ge O O O O Ge Ge O O O O Ge Ge O O O O Ge Ge O O O O Ge Ge O O O O Ge Ge O O O O Ge Ge O O O O Ge Ge O O O O Ge Ge O O O O Ge Ge O O O O Ge Ge O O O O Ge Ge O O O O Ge Ge O O O O Ge Ge O O O O Ge Ge O O O O Ge Ge O O O O Ge Ge O O O O Ge Ge O O O O Ge Ge O O O O Ge Ge O O O O Ge Ge O O O O Ge Ge O O O O Ge Ge O O O In As Al As In As Al As In As Al As In As Al As In As Al As In As Al As In As Al As In As Al As In As Al As In As Al As In As Al As In As Al As In As Al As In As Al As In As Al As In As Al As In As Al As In As Al As", "substrate_atoms": 144, "positions_from_the_learned_potential_A": [[5.75, 0.0, 6.59], [5.75, 3.11, 7.98], [1.44, 12.44, 7.67], [1.44, 1.96, 7.69], [1.44, 4.26, 7.68], [0.0, 12.44, 9.03], [5.75, 3.11, 9.77], [5.75, 12.44, 10.9], [1.44, 3.11, 11.01], [1.44, 5.0, 10.96], [1.44, 1.22, 10.96], [0.0, 3.11, 12.17], [0.0, 0.0, 12.86], [0.0, 3.11, 14.07], [1.44, 0.0, 14.07], [1.44, 1.9, 14.07], [1.44, 4.32, 14.07], [0.0, 0.0, 15.28], [0.0, 3.11, 15.97], [0.0, 0.0, 17.18], [1.44, 3.11, 17.18], [1.44, 5.01, 17.18], [1.44, 1.21, 17.18], [0.0, 3.11, 18.39], [0.0, 0.0, 19.08], [0.01, 3.1, 20.27], [1.39, 0.0, 20.28], [1.45, 1.92, 20.32], [1.44, 4.33, 20.33], [0.01, 0.0, 21.49], [0.03, 3.07, 22.27], [5.74, 0.0, 24.1], [1.42, 3.1, 23.51], [1.41, 5.03, 23.59], [1.47, 1.19, 23.66], [5.68, 3.2, 24.76], [5.75, 6.22, 6.59], [5.75, 9.33, 7.98], [1.44, 6.22, 7.67], [1.44, 8.18, 7.69], [1.44, 10.48, 7.68], [0.0, 6.22, 9.03], [5.75, 9.33, 9.77], [5.75, 6.22, 10.9], [1.44, 9.33, 11.01], [1.44, 11.22, 10.96], [1.44, 7.44, 10.96], [0.0, 9.33, 12.17], [0.0, 6.22, 12.86], [0.0, 9.33, 14.07], [1.44, 6.22, 14.07], [1.44, 8.12, 14.07], [1.44, 10.54, 14.07], [0.0, 6.22, 15.28], [0.0, 9.33, 15.97], [0.0, 6.22, 17.18], [1.44, 9.33, 17.18], [1.44, 11.23, 17.18], [1.44, 7.43, 17.18], [0.0, 9.33, 18.39], [0.0, 6.22, 19.08], [0.0, 9.35, 20.27], [1.46, 6.22, 20.25], [1.44, 8.12, 20.33], [1.44, 10.53, 20.31], [0.03, 6.22, 21.45], [0.03, 9.38, 22.27], [0.03, 6.23, 23.2], [1.42, 9.35, 23.51], [1.47, 11.26, 23.66], [1.41, 7.42, 23.59], [5.68, 9.24, 24.76], [2.87, 0.0, 6.59], [2.87, 3.11, 7.98], [4.31, 12.44, 7.67], [4.31, 1.96, 7.69], [4.31, 4.26, 7.68], [2.88, 12.44, 9.03], [2.87, 3.11, 9.77], [2.87, 12.44, 10.9], [4.31, 3.11, 11.01], [4.31, 5.0, 10.96], [4.31, 1.22, 10.96], [2.88, 3.11, 12.17], [2.88, 0.0, 12.86], [2.88, 3.11, 14.07], [4.31, 0.0, 14.07], [4.31, 1.9, 14.07], [4.31, 4.32, 14.07], [2.88, 0.0, 15.28], [2.88, 3.11, 15.97], [2.88, 0.0, 17.18], [4.31, 3.11, 17.18], [4.31, 5.01, 17.18], [4.31, 1.21, 17.18], [2.88, 3.11, 18.39], [2.88, 0.0, 19.08], [2.87, 3.12, 20.26], [4.36, 0.0, 20.29], [4.3, 1.92, 20.35], [4.32, 4.33, 20.35], [2.85, 0.0, 21.47], [2.84, 3.13, 22.27], [2.85, 0.0, 23.22], [4.31, 3.07, 23.38], [4.38, 5.01, 23.39], [4.25, 1.2, 23.5], [2.91, 3.11, 24.73], [2.87, 6.22, 6.59], [2.87, 9.33, 7.98], [4.31, 6.22, 7.67], [4.31, 8.18, 7.69], [4.31, 10.48, 7.68], [2.88, 6.22, 9.03], [2.87, 9.33, 9.77], [2.87, 6.22, 10.9], [4.31, 9.33, 11.01], [4.31, 11.22, 10.96], [4.31, 7.44, 10.96], [2.88, 9.33, 12.17], [2.88, 6.22, 12.86], [2.88, 9.33, 14.07], [4.31, 6.22, 14.07], [4.31, 8.12, 14.07], [4.31, 10.54, 14.07], [2.88, 6.22, 15.28], [2.88, 9.33, 15.97], [2.88, 6.22, 17.18], [4.31, 9.33, 17.18], [4.31, 11.23, 17.18], [4.31, 7.43, 17.18], [2.88, 9.33, 18.39], [2.88, 6.22, 19.08], [2.87, 9.33, 20.26], [4.29, 6.22, 20.27], [4.32, 8.12, 20.35], [4.3, 10.52, 20.34], [2.86, 6.22, 21.56], [2.84, 9.32, 22.27], [2.92, 6.23, 23.53], [4.31, 9.38, 23.38], [4.25, 11.25, 23.51], [4.38, 7.44, 23.38], [2.91, 9.34, 24.73], [1.47, 10.36, 48.76], [0.1, 12.44, 49.41], [4.79, 12.44, 47.19], [3.46, 10.36, 47.12], [1.9, 10.36, 45.0], [0.31, 12.44, 45.05], [4.79, 12.44, 42.94], [3.47, 10.36, 42.94], [1.91, 10.36, 40.85], [0.34, 12.44, 40.85], [4.79, 12.44, 38.76], [3.47, 10.36, 38.75], [1.91, 10.36, 36.66], [0.34, 12.44, 36.66], [4.79, 12.44, 34.57], [3.47, 10.36, 34.57], [1.91, 10.36, 32.47], [0.34, 12.44, 32.47], [4.72, 0.0, 30.45], [3.47, 10.35, 30.36], [1.75, 10.34, 28.4], [0.24, 12.44, 28.37], [4.68, 0.01, 26.33], [3.4, 10.29, 26.4], [1.47, 2.07, 48.76], [0.1, 4.14, 49.41], [4.79, 4.14, 47.19], [3.46, 2.07, 47.12], [1.9, 2.07, 45.0], [0.31, 4.14, 45.05], [4.79, 4.14, 42.94], [3.47, 2.07, 42.94], [1.91, 2.07, 40.85], [0.34, 4.15, 40.85], [4.79, 4.14, 38.76], [3.47, 2.07, 38.75], [1.91, 2.07, 36.66], [0.34, 4.15, 36.66], [4.79, 4.14, 34.57], [3.47, 2.07, 34.57], [1.91, 2.07, 32.47], [0.34, 4.15, 32.47], [4.81, 4.19, 30.39], [3.47, 2.1, 30.36], [1.75, 2.1, 28.4], [0.43, 4.28, 28.32], [4.97, 4.04, 26.25], [3.41, 2.17, 26.41], [1.47, 6.21, 48.76], [0.1, 8.29, 49.41], [4.79, 8.29, 47.19], [3.46, 6.21, 47.12], [1.9, 6.22, 45.0], [0.31, 8.29, 45.05], [4.79, 8.29, 42.94], [3.47, 6.21, 42.94], [1.91, 6.22, 40.85], [0.34, 8.29, 40.85], [4.79, 8.29, 38.76], [3.47, 6.21, 38.75], [1.91, 6.22, 36.66], [0.34, 8.29, 36.66], [4.79, 8.29, 34.57], [3.47, 6.21, 34.57], [1.91, 6.22, 32.47], [0.34, 8.29, 32.47], [4.81, 8.26, 30.39], [3.47, 6.22, 30.38], [2.17, 6.22, 28.14], [0.43, 8.17, 28.32], [4.97, 8.41, 26.25], [3.7, 6.23, 26.0]], "relaxed_positions_A": [[5.75, 0.0, 6.59], [5.75, 3.11, 7.98], [1.44, 12.44, 7.67], [1.44, 1.96, 7.69], [1.44, 4.26, 7.68], [0.0, 12.44, 9.03], [5.75, 3.11, 9.77], [5.75, 12.44, 10.9], [1.44, 3.11, 11.01], [1.44, 5.0, 10.96], [1.44, 1.22, 10.96], [0.0, 3.11, 12.17], [0.0, 0.0, 12.86], [0.0, 3.11, 14.07], [1.44, 0.0, 14.07], [1.44, 1.9, 14.07], [1.44, 4.32, 14.07], [0.0, 0.0, 15.28], [0.0, 3.11, 15.97], [0.0, 0.0, 17.18], [1.44, 3.11, 17.18], [1.44, 5.01, 17.18], [1.44, 1.21, 17.18], [0.0, 3.11, 18.39], [0.0, 0.0, 19.08], [0.01, 3.1, 20.31], [1.39, -0.0, 20.3], [1.44, 1.91, 20.29], [1.43, 4.32, 20.31], [0.0, -0.0, 21.5], [0.02, 3.06, 22.27], [5.75, 0.0, 24.14], [1.44, 3.12, 23.53], [1.4, 5.05, 23.54], [1.46, 1.19, 23.67], [5.69, 3.22, 24.75], [5.75, 6.22, 6.59], [5.75, 9.33, 7.98], [1.44, 6.22, 7.67], [1.44, 8.18, 7.69], [1.44, 10.48, 7.68], [0.0, 6.22, 9.03], [5.75, 9.33, 9.77], [5.75, 6.22, 10.9], [1.44, 9.33, 11.01], [1.44, 11.22, 10.96], [1.44, 7.44, 10.96], [0.0, 9.33, 12.17], [0.0, 6.22, 12.86], [0.0, 9.33, 14.07], [1.44, 6.22, 14.07], [1.44, 8.12, 14.07], [1.44, 10.54, 14.07], [0.0, 6.22, 15.28], [0.0, 9.33, 15.97], [0.0, 6.22, 17.18], [1.44, 9.33, 17.18], [1.44, 11.23, 17.18], [1.44, 7.43, 17.18], [0.0, 9.33, 18.39], [0.0, 6.22, 19.08], [0.0, 9.35, 20.31], [1.46, 6.22, 20.26], [1.43, 8.12, 20.31], [1.44, 10.53, 20.29], [0.02, 6.22, 21.43], [0.02, 9.38, 22.27], [0.02, 6.22, 23.18], [1.44, 9.33, 23.53], [1.46, 11.25, 23.67], [1.4, 7.4, 23.54], [5.69, 9.23, 24.75], [2.87, 0.0, 6.59], [2.87, 3.11, 7.98], [4.31, 12.44, 7.67], [4.31, 1.96, 7.69], [4.31, 4.26, 7.68], [2.88, 12.44, 9.03], [2.87, 3.11, 9.77], [2.87, 12.44, 10.9], [4.31, 3.11, 11.01], [4.31, 5.0, 10.96], [4.31, 1.22, 10.96], [2.88, 3.11, 12.17], [2.88, 0.0, 12.86], [2.88, 3.11, 14.07], [4.31, 0.0, 14.07], [4.31, 1.9, 14.07], [4.31, 4.32, 14.07], [2.88, 0.0, 15.28], [2.88, 3.11, 15.97], [2.88, 0.0, 17.18], [4.31, 3.11, 17.18], [4.31, 5.01, 17.18], [4.31, 1.21, 17.18], [2.88, 3.11, 18.39], [2.88, 0.0, 19.08], [2.87, 3.11, 20.3], [4.36, 0.0, 20.31], [4.31, 1.92, 20.31], [4.32, 4.32, 20.33], [2.86, -0.0, 21.49], [2.85, 3.08, 22.2], [2.86, -0.0, 23.26], [4.28, 3.08, 23.4], [4.38, 5.02, 23.35], [4.26, 1.19, 23.56], [2.9, 3.25, 24.63], [2.87, 6.22, 6.59], [2.87, 9.33, 7.98], [4.31, 6.22, 7.67], [4.31, 8.18, 7.69], [4.31, 10.48, 7.68], [2.88, 6.22, 9.03], [2.87, 9.33, 9.77], [2.87, 6.22, 10.9], [4.31, 9.33, 11.01], [4.31, 11.22, 10.96], [4.31, 7.44, 10.96], [2.88, 9.33, 12.17], [2.88, 6.22, 12.86], [2.88, 9.33, 14.07], [4.31, 6.22, 14.07], [4.31, 8.12, 14.07], [4.31, 10.54, 14.07], [2.88, 6.22, 15.28], [2.88, 9.33, 15.97], [2.88, 6.22, 17.18], [4.31, 9.33, 17.18], [4.31, 11.23, 17.18], [4.31, 7.43, 17.18], [2.88, 9.33, 18.39], [2.88, 6.22, 19.08], [2.87, 9.33, 20.3], [4.29, 6.22, 20.28], [4.32, 8.12, 20.33], [4.31, 10.53, 20.31], [2.86, 6.22, 21.54], [2.84, 9.36, 22.2], [2.91, 6.22, 23.56], [4.28, 9.36, 23.4], [4.26, 11.26, 23.56], [4.38, 7.43, 23.35], [2.9, 9.19, 24.63], [1.6, 10.37, 48.92], [0.23, 12.44, 49.57], [4.92, 12.44, 47.36], [3.59, 10.37, 47.28], [2.02, 10.37, 45.17], [0.44, 12.44, 45.21], [4.92, 12.44, 43.1], [3.6, 10.37, 43.1], [2.04, 10.37, 41.01], [0.47, 12.45, 41.01], [4.92, 12.44, 38.92], [3.6, 10.37, 38.92], [2.04, 10.37, 36.82], [0.47, 12.45, 36.82], [4.92, 12.44, 34.73], [3.6, 10.37, 34.73], [2.04, 10.37, 32.64], [0.47, 12.45, 32.64], [4.86, 0.0, 30.6], [3.63, 10.32, 30.59], [1.94, 10.32, 28.62], [0.48, 12.44, 28.61], [4.94, -0.0, 26.55], [3.6, 10.45, 26.7], [1.6, 2.07, 48.92], [0.23, 4.14, 49.57], [4.92, 4.14, 47.36], [3.59, 2.07, 47.28], [2.02, 2.07, 45.17], [0.44, 4.15, 45.21], [4.92, 4.14, 43.1], [3.6, 2.07, 43.1], [2.04, 2.07, 41.01], [0.47, 4.15, 41.01], [4.92, 4.14, 38.92], [3.6, 2.07, 38.92], [2.04, 2.07, 36.82], [0.47, 4.15, 36.82], [4.92, 4.14, 34.73], [3.6, 2.07, 34.73], [2.04, 2.07, 32.64], [0.47, 4.15, 32.64], [4.95, 4.21, 30.5], [3.63, 2.12, 30.59], [1.94, 2.12, 28.62], [0.48, 4.23, 28.36], [4.94, 3.95, 26.25], [3.6, 2.0, 26.7], [1.6, 6.22, 48.92], [0.23, 8.29, 49.57], [4.92, 8.29, 47.36], [3.59, 6.22, 47.28], [2.02, 6.22, 45.17], [0.44, 8.29, 45.21], [4.92, 8.29, 43.1], [3.6, 6.22, 43.1], [2.04, 6.22, 41.01], [0.47, 8.3, 41.01], [4.92, 8.29, 38.92], [3.6, 6.22, 38.92], [2.04, 6.22, 36.82], [0.47, 8.3, 36.82], [4.92, 8.29, 34.73], [3.6, 6.22, 34.73], [2.04, 6.22, 32.64], [0.47, 8.3, 32.64], [4.95, 8.23, 30.5], [3.56, 6.22, 30.48], [2.2, 6.22, 28.21], [0.48, 8.21, 28.36], [4.94, 8.5, 26.25], [3.75, 6.22, 26.03]], "largest_force_eV_per_A": 0.137}, "notes_on_the_results": {"warnings": ["The joined cell has next to no gap in r²SCAN, so the offsets depend on how the states there are filled."]}, "run_times": ["structure search with the learned potential PET-MAD and D3 (216 atoms): 636 s on 16 vCPUs (AMD EPYC).", "r²SCAN+rVV10 potentials and edges of a bulk crystal in our DFT code, 2 runs (4 to 6 atoms): 4 s each on 16 vCPUs (AMD EPYC).", "HSE06 band edges of a bulk crystal in our DFT code, 2 runs (4 to 6 atoms): 5 to 7 s each on 16 vCPUs (AMD EPYC).", "r²SCAN+rVV10 relaxation of a slab in our DFT code, 6 runs (72 to 216 atoms): 64 to 3,770 s each on 16 vCPUs (AMD EPYC, Intel Xeon).", "r²SCAN+rVV10 single point of a slab in our DFT code, 5 runs (72 to 216 atoms): 66 to 371 s each on 16 vCPUs (AMD EPYC, Intel Xeon)."]}